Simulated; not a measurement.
{"series": "Adsorption of SiHCl3 on H-ended Si", "what_changes": "the face", "about": "These values are gathered from the members' own records, and the series may have further members that aren't given here. A pair of members is compared in the methods that have both. The methods disagree on it if two put it in opposite orders, each by more than any stated margin, and it's otherwise too close to tell if one is within that margin. Signs are counted likewise. A percentage is null where the mean size is within the margin. Agreement between methods doesn't show that they're right.", "quantities": [{"quantity": "adsorption energy, in eV", "methods_and_checks": ["Plane-wave PAW DFT, with one adsorbate in a periodic slab's cell. A learned potential proposed the poses, r²SCAN+rVV10 relaxed the best, and the other functionals took its lowest structure, which they relaxed again on metals and left as it was elsewhere, so another form may be lower in them. Each value is for the lowest structure found in which the adsorbate stays whole, counted from the clean slab and the free adsorbate, and is negative for binding. A member that reacted in every start, or in effect in its lowest structure, is missing. Reactions weren't searched for and no barrier was calculated, so a member with no remark on a lower product may be only metastable too. Members can also differ in their cell, as each one's coverage shows, and unlike surfaces in their slab's thickness and in how fully they're ended."], "members": [{"member": "Si(100)-(2×1), with one H on each dimer atom", "note": "0.8 per nm²; no bond to the surface; its class is unchecked against measurements", "r²SCAN+rVV10": -0.3, "rev-vdW-DF2": -0.3, "RPBE-D3": -0.3, "HSE06-D3": -0.46, "ωB97M-V": -0.39}, {"member": "Si(110), with one H on each top Si atom", "note": "0.8 per nm²; no bond to the surface; its class is unchecked against measurements", "r²SCAN+rVV10": -0.28, "rev-vdW-DF2": -0.29, "RPBE-D3": -0.29, "HSE06-D3": -0.4, "ωB97M-V": -0.35}, {"member": "Si(111), with one H on each top Si atom", "note": "0.9 per nm²; no bond to the surface; its class is unchecked against measurements", "r²SCAN+rVV10": -0.25, "rev-vdW-DF2": -0.27, "RPBE-D3": -0.28, "HSE06-D3": -0.39, "ωB97M-V": -0.32}], "agreement": {"margin": 0.05, "all methods": {"on_each_member's_sign": {"agree": 3, "disagree": 0}, "on_each_pair's_order": {"agree": 0, "disagree": 0, "too_close_to_tell": 3}}, "rev-vdW-DF2 against r²SCAN+rVV10": {"on_each_member's_sign": {"agree": 3, "disagree": 0}, "on_each_pair's_order": {"agree": 0, "disagree": 0, "too_close_to_tell": 3}, "mean_difference": -0.01, "mean_absolute_difference_as_percent_of_the_mean_size": 3.6, "mean_absolute_difference_in_changes_between_members_as_percent_of_their_mean_size": null}, "RPBE-D3 against r²SCAN+rVV10": {"on_each_member's_sign": {"agree": 3, "disagree": 0}, "on_each_pair's_order": {"agree": 0, "disagree": 0, "too_close_to_tell": 3}, "mean_difference": -0.0133, "mean_absolute_difference_as_percent_of_the_mean_size": 4.8, "mean_absolute_difference_in_changes_between_members_as_percent_of_their_mean_size": null}, "HSE06-D3 against r²SCAN+rVV10": {"on_each_member's_sign": {"agree": 3, "disagree": 0}, "on_each_pair's_order": {"agree": 0, "disagree": 0, "too_close_to_tell": 3}, "mean_difference": -0.14, "mean_absolute_difference_as_percent_of_the_mean_size": 50.6, "mean_absolute_difference_in_changes_between_members_as_percent_of_their_mean_size": null}, "ωB97M-V against r²SCAN+rVV10": {"on_each_member's_sign": {"agree": 3, "disagree": 0}, "on_each_pair's_order": {"agree": 0, "disagree": 0, "too_close_to_tell": 3}, "mean_difference": -0.0767, "mean_absolute_difference_as_percent_of_the_mean_size": 27.7, "mean_absolute_difference_in_changes_between_members_as_percent_of_their_mean_size": null}}}]}